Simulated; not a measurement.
{"subject": "Diffusion of Cu along the coincidence interface of Al(111) with N-terminated TiN(111)", "series": ["Solutes and the host's own atoms diffusing along the coincidence interface of Al(111) with N-terminated TiN(111), in which the moving element changes", "Diffusion of Cu along interfaces of Al (fcc), in which the liner or cap changes"], "method": "Plane-wave PAW r²SCAN, at a cutoff of 510 eV, with no spin–orbit coupling, zero-point energy, tunnelling or entropy. The periodic cell has 483 sites and one defect, 17.6 Å from its images. Its size is fixed, as are the atoms at its second interface, 12.8 Å away through the Al and 8.8 Å on the other side. The perfect crystal's cell has 108 sites, and meshes that are about as dense. A learned potential proposed the defect's forms and the hops between them, some of several atoms at once, from 4.5 Å into the Al, where heights are negative, to 1.0 Å beyond the interface. The guest wasn't tried on the sites of the TiN or inside that, where it may lie lower. An optimiser of ours then relaxed on r²SCAN's forces the forms that might be lowest, and the forms and saddles of the lowest routes, aiming at 0.03 eV/Å, on 2 k-points and with a Gaussian smearing of 0.25 eV. Those runs had no spin. Hops in which atoms pass from site to site in a ring round the cell were left out. Each relaxed hop was traced from end to end, in steps that move no atom by more than about 1 Å, so a short one may have no points but its ends and its top. No frequencies were calculated. Each energy is a single point on 9 k-points, with a search for lower electronic states, extrapolated from a smearing of 0.15 eV. There the program solves a few k-points and interpolates to the rest, and the search's trials take a coarser mesh. The other methods are such single points on r²SCAN's deciding structures, on 9 k-points, scaled to their own volume of Al: PBEsol (480 eV, lengths × 1.0048) and RPBE (480 eV, lengths × 1.0177). Lengths, charges and moments are r²SCAN's. A route is a chain of hops that carries Cu on without end, at least partly along the named direction, and its migration barrier is its highest point over that defect's lowest form. A guest and its vacancy or extra atom travel together, within about half the cell's width, so routes on which they part are left out. Each activation energy counts from the lowest state in its own cell, so where the interface binds the mover it can have a higher one than the crystal and still carry more. An activation energy adds the cost of forming that defect from the lowest state of Cu in the same cell, with the host's atoms taken from or given to the perfect crystal.", "known_errors": "In random cases without a gap, a second search, twice as hard and on another potential, changed the easiest direction's value by 0.03 eV on average (2% of the mean value), and by over 0.1 eV in 4 of 32, and the other direction's by 0.02 eV on average (1% of the mean value), and by over 0.1 eV in 3 of 32. In tests, mostly of metals' grain boundaries, a new search in a cell of about twice the area changed the easiest direction's value by 0.15 eV on average (8% of the mean value), and by over 0.1 eV in 7 of 12, and the other direction's by 0.13 eV on average (6% of the mean value), and by over 0.1 eV in 3 of 11. One ordered boundary or interface at 0 K isn't a real one, which is more disordered and has many routes.", "lab_check": "This sort missed its lab check, of activation energies along wires' interfaces. Differences between liners or caps were off by 0.39 eV, or 128% of their measured size. Real liners and caps are often amorphous, and ours are crystals.", "clean_interface": {"method": "r²SCAN", "surface_cells_of_wire_and_partner": [13, 12], "angle_between_their_shortest_lattice_vectors_deg": 16.1, "wire_strain_percent": 0, "partner_principal_strains_percent": [-1.7, -1.7], "wire_thickness_A": 12.8, "partner_thickness_A": 8.8, "wire_atoms_in_a_full_layer": 13, "wire_atoms_added_at_the_interface": -1, "wires_outer_layers": [{"atoms": 12, "spacing_from_the_partners_first_layer_A": 1.0}], "pairs_across_the_interface": {"Al-N": {"shortest_A": 1.94, "within_2.3_A": {"pairs_per_nm2": 40.1, "mean_A": 1.97}}, "Al-Ti": {"shortest_A": 2.93, "within_3.37_A": {"pairs_per_nm2": 40.1, "mean_A": 2.97}}}, "work_of_separation_J_m2": 4.32, "parted_face": "The faces keep the interface's own arrangement or number of atoms, so they aren't both perfect.", "work_of_adhesion_against_a_perfect_face_J_m2": 3.92, "work_of_parting_one_layer_within_the_wire_J_m2": 2.13, "found_by": "learned potentials' searches over translations and the number of the wire's atoms, with the lowest forms relaxed in r²SCAN. The orientation and termination were chosen, and the interface was kept sharp."}, "doubts": ["This cell has three times the area of our usual one for this interface, in which a defect can join its own image, so other movers' values in that one aren't strictly comparable."], "in_the_perfect_crystal": [{"defect": "Cu on a site", "searched": {"PET-MAD": {"starts": 5, "forms": 1}, "r²SCAN": {"forms": 1}}, "forms": [{"form": "A", "Cu": {"neighbours_A": {"Al": [2.77, 2.78, 2.78, 2.78, 2.78, 2.78, 2.79, 2.79, 2.79, 2.79, 2.79, 2.79]}, "next_atom_beyond_those_A": 3.99, "Voronoi_volume_A3": 15.3, "from_the_nearest_Al_site_A": 0.01}, "over_the_lowest_form_eV": {"r²SCAN": 0.0}}], "lowest_form_over_the_lowest_state_of_Cu_here_eV": {"r²SCAN": 0.0, "PBEsol": 0.0, "RPBE": 0.0}}, {"defect": "Cu in place of Al, with one Al vacancy", "searched": {"PET-MAD": {"starts": 20, "forms": 4, "paths": 6}, "r²SCAN": {"forms": 4, "paths": 2}}, "forms": [{"form": "A", "Cu": {"neighbours_A": {"Al": [2.73, 2.75, 2.75, 2.75, 2.75, 2.75, 2.75, 2.76, 2.76, 2.79, 2.79]}, "next_atom_beyond_those_A": 3.96, "Voronoi_volume_A3": 15.8, "from_the_nearest_Al_site_A": 0.06}, "emptiest_Al_site_before_it_was_emptied": {"neighbours_A": {"Al": [2.82, 2.82, 2.82, 2.82, 2.82, 2.82, 2.82, 2.82, 2.82, 2.82, 2.82, 2.82]}, "next_atom_beyond_those_A": 3.99, "Voronoi_volume_A3": 15.9}, "nearest_atom_to_that_site_now_A": 2.71, "Cu_to_that_A": 2.89, "over_the_lowest_form_eV": {"r²SCAN": 0.0}}, {"form": "B", "Cu": {"neighbours_A": {"Al": [2.76, 2.77, 2.77, 2.77, 2.78, 2.78, 2.79, 2.79, 2.8, 2.8, 2.8, 2.82]}, "next_atom_beyond_those_A": 3.98, "Voronoi_volume_A3": 15.3, "from_the_nearest_Al_site_A": 0.04}, "emptiest_Al_site_before_it_was_emptied": {"neighbours_A": {"Al": [2.82, 2.82, 2.82, 2.82, 2.82, 2.82, 2.82, 2.82, 2.82, 2.82, 2.82, 2.82]}, "next_atom_beyond_those_A": 3.99, "Voronoi_volume_A3": 15.9}, "nearest_atom_to_that_site_now_A": 2.78, "Cu_to_that_A": 5.61, "over_the_lowest_form_eV": {"r²SCAN": 0.02}}], "lowest_form_over_the_lowest_state_of_Cu_here_eV": {"r²SCAN": 0.73, "PBEsol": 0.75, "RPBE": 0.64}, "main_hops": [{"hop": 1, "between_forms": ["A", "A"], "atoms_that_move_A": [["Cu", 2.95]], "Cu_at_the_top": {"neighbours_A": {"Al": [2.47, 2.47, 2.47, 2.47, 3.02, 3.02, 3.04, 3.04]}, "next_atom_beyond_those_A": 3.71, "Voronoi_volume_A3": 18.8}, "top_over_its_two_ends_eV": {"r²SCAN": [0.65, 0.65]}, "top_over_the_lowest_form_eV": {"r²SCAN": 0.65}}], "lowest_route_in_any_direction": {"hops_in_a_repeat": 4, "repeat_A": 2.83, "highest_hop": 1, "migration_barrier_eV": {"r²SCAN": 0.65, "PBEsol": 0.59, "RPBE": 0.51}}}, {"defect": "Cu as an interstitial, or on a site beside an interstitial Al atom", "not_calculated": "The learned potential put this defect's forms, and any routes that it found, over 1 eV above another's."}], "at_the_interface": [{"defect": "Cu on a site", "searched": {"PET-MAD": {"starts": 25, "forms": 9}, "r²SCAN": {"forms": 5}}, "forms": [{"form": "A", "Cu": {"height_A": -3.06, "neighbours_A": {"Al": [2.53, 2.63, 2.64, 2.66, 2.68, 2.68, 2.7, 2.79, 2.8, 2.9]}, "next_atom_beyond_those_A": 3.63, "Voronoi_volume_A3": 15.0, "from_the_nearest_Al_site_A": 0.14}, "over_the_lowest_form_eV": {"r²SCAN": 0.0}}], "lowest_form_over_the_lowest_state_of_Cu_here_eV": {"r²SCAN": 0.0, "PBEsol": 0.0, "RPBE": 0.0}}, {"defect": "Cu in place of Al, with one Al vacancy", "searched": {"PET-MAD": {"starts": 238, "forms": 203, "paths": 143}, "r²SCAN": {"forms": 33, "paths": 11, "further_tops_looked_at": 16}}, "forms": [{"form": "A", "Cu": {"height_A": -3.0, "neighbours_A": {"Al": [2.52, 2.65, 2.66, 2.69, 2.69, 2.7, 2.71, 2.72, 2.75, 2.96]}, "next_atom_beyond_those_A": 3.54, "Voronoi_volume_A3": 15.1, "from_the_nearest_Al_site_A": 0.09}, "emptiest_Al_site_before_it_was_emptied": {"height_A": -0.46, "neighbours_A": {"N": [1.94, 1.94, 1.98]}, "next_atom_beyond_those_A": 2.58, "Voronoi_volume_A3": 12.8}, "nearest_atom_to_that_site_now_A": 2.07, "Cu_to_that_A": 3.6, "over_the_lowest_form_eV": {"r²SCAN": 0.0}}, {"form": "B", "Cu": {"height_A": -3.06, "neighbours_A": {"Al": [2.54, 2.63, 2.63, 2.65, 2.69, 2.69, 2.71, 2.79, 2.81, 2.87]}, "next_atom_beyond_those_A": 3.66, "Voronoi_volume_A3": 15.0, "from_the_nearest_Al_site_A": 0.13}, "emptiest_Al_site_before_it_was_emptied": {"height_A": -0.52, "neighbours_A": {"N": [1.96, 1.98, 2.01]}, "next_atom_beyond_those_A": 2.7, "Voronoi_volume_A3": 12.5}, "nearest_atom_to_that_site_now_A": 2.12, "Cu_to_that_A": 5.42, "over_the_lowest_form_eV": {"r²SCAN": 0.02}}, {"form": "C", "Cu": {"height_A": -3.01, "neighbours_A": {"Al": [2.53, 2.64, 2.64, 2.66, 2.66, 2.73, 2.77, 2.78, 2.79, 2.84]}, "next_atom_beyond_those_A": 3.6, "Voronoi_volume_A3": 15.1, "from_the_nearest_Al_site_A": 0.12}, "emptiest_Al_site_before_it_was_emptied": {"height_A": -0.52, "neighbours_A": {"N": [1.96, 1.98, 2.01]}, "next_atom_beyond_those_A": 2.7, "Voronoi_volume_A3": 12.5}, "nearest_atom_to_that_site_now_A": 2.11, "Cu_to_that_A": 3.77, "over_the_lowest_form_eV": {"r²SCAN": 0.03}}, {"form": "D", "Cu": {"height_A": -3.09, "neighbours_A": {"Al": [2.51, 2.54, 2.55, 2.56, 2.58, 2.59, 2.67, 2.72, 2.81]}, "next_atom_beyond_those_A": 3.61, "Voronoi_volume_A3": 14.4, "from_the_nearest_Al_site_A": 0.31}, "emptiest_Al_site_before_it_was_emptied": {"height_A": -2.97, "neighbours_A": {"Al": [2.58, 2.73, 2.77, 2.78, 2.78, 2.79, 2.81, 2.82, 2.82, 2.94]}, "next_atom_beyond_those_A": 3.47, "Voronoi_volume_A3": 16.4}, "nearest_atom_to_that_site_now_A": 1.94, "Cu_to_that_A": 2.99, "host_atoms_well_off_their_sites": 1, "over_the_lowest_form_eV": {"r²SCAN": 0.13}}, {"form": "E", "Cu": {"height_A": -3.08, "neighbours_A": {"Al": [2.53, 2.57, 2.58, 2.59, 2.6, 2.64, 2.66, 2.71, 2.79]}, "next_atom_beyond_those_A": 3.64, "Voronoi_volume_A3": 14.8, "from_the_nearest_Al_site_A": 0.2}, "emptiest_Al_site_before_it_was_emptied": {"height_A": -2.97, "neighbours_A": {"Al": [2.58, 2.73, 2.77, 2.78, 2.78, 2.79, 2.81, 2.82, 2.82, 2.94]}, "next_atom_beyond_those_A": 3.47, "Voronoi_volume_A3": 16.4}, "nearest_atom_to_that_site_now_A": 2.4, "Cu_to_that_A": 2.97, "over_the_lowest_form_eV": {"r²SCAN": 0.19}}, {"form": "F", "Cu": {"height_A": -2.99, "neighbours_A": {"Al": [2.6, 2.61, 2.62, 2.66, 2.69, 2.72, 2.73, 2.77, 3.03, 3.12]}, "next_atom_beyond_those_A": 3.3, "Voronoi_volume_A3": 16.0, "from_the_nearest_Al_site_A": 0.14}, "emptiest_Al_site_before_it_was_emptied": {"height_A": -2.86, "neighbours_A": {"Al": [2.7, 2.72, 2.79, 2.79, 2.8, 2.8, 2.84, 2.85, 2.86, 2.9, 2.94]}, "next_atom_beyond_those_A": 3.35, "Voronoi_volume_A3": 16.3}, "nearest_atom_to_that_site_now_A": 2.42, "Cu_to_that_A": 2.71, "over_the_lowest_form_eV": {"r²SCAN": 0.46}}, {"form": "G", "Cu": {"height_A": -2.9, "neighbours_A": {"Al": [2.61, 2.63, 2.65, 2.7, 2.73, 2.82, 2.83, 2.85, 2.94, 2.97]}, "next_atom_beyond_those_A": 3.28, "Voronoi_volume_A3": 16.8, "from_the_nearest_Al_site_A": 0.16}, "emptiest_Al_site_before_it_was_emptied": {"height_A": -2.97, "neighbours_A": {"Al": [2.58, 2.73, 2.77, 2.78, 2.78, 2.79, 2.81, 2.82, 2.82, 2.94]}, "next_atom_beyond_those_A": 3.47, "Voronoi_volume_A3": 16.4}, "nearest_atom_to_that_site_now_A": 2.46, "Cu_to_that_A": 2.62, "over_the_lowest_form_eV": {"r²SCAN": 0.53}}], "lowest_form_over_the_lowest_state_of_Cu_here_eV": {"r²SCAN": 0.35, "PBEsol": 0.67, "RPBE": 0.33}, "main_hops": [{"hop": 1, "between_forms": ["D", "E"], "atoms_that_move_A": [["Cu", 3.14]], "Cu_at_the_top": {"height_A": -2.61, "neighbours_A": {"Al": [2.4, 2.4, 2.56, 2.57, 2.84, 2.86, 2.87]}, "next_atom_beyond_those_A": 3.32, "Voronoi_volume_A3": 17.4}, "top_over_its_two_ends_eV": {"r²SCAN": [0.54, 0.47]}, "top_over_the_lowest_form_eV": {"r²SCAN": 0.66}}, {"hop": 2, "between_forms": ["G", "F"], "atoms_that_move_A": [["Al", 2.69]], "Al_at_the_top": {"height_A": -2.78, "neighbours_A": {"Cu": [2.4], "Al": [2.65, 2.68, 2.69, 2.72, 2.93, 2.99, 3.08]}, "next_atom_beyond_those_A": 3.25, "Voronoi_volume_A3": 19.0}, "top_over_its_two_ends_eV": {"r²SCAN": [0.26, 0.32]}, "top_over_the_lowest_form_eV": {"r²SCAN": 0.78}}], "lowest_route_along_[-101]": {"hops_in_a_repeat": 17, "repeat_A": {"[-101]": 9.89, "[1-21]": 2.45}, "highest_hop": 2, "migration_barrier_eV": {"r²SCAN": 0.78, "PBEsol": 0.49, "RPBE": 0.72}}, "lowest_route_along_[1-21]": {"hops_in_a_repeat": 17, "repeat_A": {"[-101]": 9.89, "[1-21]": 2.45}, "highest_hop": 2, "migration_barrier_eV": {"r²SCAN": 0.78, "PBEsol": 0.49, "RPBE": 0.72}}}, {"defect": "Cu as an interstitial, or on a site beside an interstitial Al atom", "searched": {"PET-MAD": {"starts": 207, "forms": 39, "paths": 335}, "r²SCAN": {"forms": 6, "paths": 5, "further_tops_looked_at": 16}}, "forms": [{"form": "A", "Cu": {"height_A": -2.28, "neighbours_A": {"Al": [2.3, 2.3, 2.3, 2.48, 2.48, 2.48, 2.62]}, "next_atom_beyond_those_A": 3.2, "Voronoi_volume_A3": 13.1, "from_the_nearest_Al_site_A": 1.76}, "over_the_lowest_form_eV": {"r²SCAN": 0.0}}, {"form": "B", "Cu": {"height_A": -2.47, "neighbours_A": {"Al": [2.29, 2.29, 2.29, 2.57, 2.58, 2.59]}, "next_atom_beyond_those_A": 3.02, "Voronoi_volume_A3": 13.3, "from_the_nearest_Al_site_A": 1.69}, "over_the_lowest_form_eV": {"r²SCAN": 0.42}}, {"form": "C", "Cu": {"height_A": -2.37, "neighbours_A": {"Al": [2.24, 2.28, 2.42, 2.44, 2.5, 2.51, 2.69, 2.81]}, "next_atom_beyond_those_A": 3.18, "Voronoi_volume_A3": 12.7, "from_the_nearest_Al_site_A": 1.13}, "Al_atom_farthest_off_a_site": {"height_A": -3.0, "neighbours_A": {"Cu": [2.24], "Al": [2.53, 2.54, 2.63, 2.67, 2.74, 2.83]}, "next_atom_beyond_those_A": 3.04, "Voronoi_volume_A3": 14.8, "from_the_nearest_Al_site_A": 1.15}, "Cu_to_that_A": 2.24, "host_atoms_well_off_their_sites": 1, "over_the_lowest_form_eV": {"r²SCAN": 0.6}}], "lowest_form_over_the_lowest_state_of_Cu_here_eV": {"r²SCAN": 0.99, "PBEsol": 0.75, "RPBE": 0.84}, "main_hops": [{"hop": 1, "between_forms": ["B", "C"], "atoms_that_move_A": [["Cu", 3.38], ["Al", 1.2], ["Al", 0.83]], "Cu_at_the_top": {"height_A": -2.32, "neighbours_A": {"Al": [2.22, 2.25, 2.32, 2.46, 2.5, 2.67, 2.72]}, "next_atom_beyond_those_A": 3.0, "Voronoi_volume_A3": 13.1}, "top_over_its_two_ends_eV": {"r²SCAN": [0.6, 0.41]}, "top_over_the_lowest_form_eV": {"r²SCAN": 1.02}}], "lowest_route_along_[-101]": {"hops_in_a_repeat": 8, "repeat_A": {"[-101]": 2.82, "[1-21]": 9.78}, "highest_hop": 1, "migration_barrier_eV": {"r²SCAN": 1.02, "PBEsol": 0.83, "RPBE": 0.76}}, "lowest_route_along_[1-21]": {"hops_in_a_repeat": 8, "repeat_A": {"[-101]": 2.82, "[1-21]": 9.78}, "highest_hop": 1, "migration_barrier_eV": {"r²SCAN": 1.02, "PBEsol": 0.83, "RPBE": 0.76}}}], "result": {"in the perfect crystal": {"carried_in_r²SCAN_by": "Cu in place of Al, with one Al vacancy", "activation_energy_eV": {"r²SCAN": 1.39, "PBEsol": 1.34, "RPBE": 1.14}}, "along [-101]": {"carried_in_r²SCAN_by": "Cu in place of Al, with one Al vacancy", "activation_energy_eV": {"r²SCAN": 1.14, "PBEsol": 1.15, "RPBE": 1.05}}, "along [1-21]": {"carried_in_r²SCAN_by": "Cu in place of Al, with one Al vacancy", "activation_energy_eV": {"r²SCAN": 1.14, "PBEsol": 1.15, "RPBE": 1.05}}, "segregation_energy_eV_negative_if_bound": {"r²SCAN": -0.22, "PBEsol": -0.19, "RPBE": -0.17}, "easiest_top_over_the_lowest_state_in_the_perfect_crystal_eV": {"r²SCAN": 0.91, "PBEsol": 0.96, "RPBE": 0.88}, "easiest_direction_less_the_perfect_crystal_eV": {"r²SCAN": -0.25, "PBEsol": -0.19, "RPBE": -0.1}, "agreement": "The methods agree on the sign. In r²SCAN, PBEsol and RPBE the activation energy is lower along the interface. They span 0.15 eV, or 60% of the largest.", "with_the_segregation_energy_counted": {"about": "That difference plus the segregation energy is the change in the activation energy of the flux of Cu, while it's dilute and in equilibrium with the perfect crystal. A strongly bound one soon fills its sites, and then gains less.", "easiest_direction_less_the_perfect_crystal_eV": {"r²SCAN": -0.47, "PBEsol": -0.38, "RPBE": -0.27}, "agreement": "The methods agree on the sign. In r²SCAN, PBEsol and RPBE that flux has a lower activation energy along the interface. They span 0.20 eV, or 43% of the largest."}, "log10_rates": {"about": "The common logarithm of (kT/h) exp(−E/kT), per second, with that activation energy as E. The prefactor is assumed, and entropies and correlation are left out, so it may be off by a few powers of ten.", "at_100_C": {"easiest direction": {"r²SCAN": -2.5, "PBEsol": -2.6, "RPBE": -1.3, "spread": 1.3}, "perfect crystal": {"r²SCAN": -5.9, "PBEsol": -5.2, "RPBE": -2.5, "spread": 3.4}}, "at_400_C": {"easiest direction": {"r²SCAN": 4.6, "PBEsol": 4.5, "RPBE": 5.3, "spread": 0.8}, "perfect crystal": {"r²SCAN": 2.7, "PBEsol": 3.1, "RPBE": 4.6, "spread": 1.9}}}}, "structures": {"of": "Cu in place of Al, with one Al vacancy, at the interface, relaxed in r²SCAN", "cell_A": [[-12.7122, -12.2323, 0.0], [4.2374, -17.1252, 0.0], [0.0, 0.0, 21.6104]], "interface_at_z_A": 10.81, "symbols": "Ti Ti Ti Ti Ti Ti Ti Ti Ti Ti Ti Ti N N N N N N N N N N N N Ti Ti Ti Ti Ti Ti Ti Ti Ti Ti Ti Ti N N N N N N N N N N N N Ti Ti Ti Ti Ti Ti Ti Ti Ti Ti Ti Ti N N N N N N N N N N N N Al Al Al Al Al Al Al Al Al Al Al Al Al Al Al Al Al Al Al Al Al Al Al Al Al Al Al Al Al Al Al Al Al Al Al Al Al Al Al N N N N N N N N N N N N Ti Ti Ti Ti Ti Ti Ti Ti Ti Ti Ti Ti N N N N N N N N N N N N Ti Ti Ti Ti Ti Ti Ti Ti Ti Ti Ti Ti N N N N N N N N N N N N N N N N N N N N N N N N Ti Ti Ti Ti Ti Ti Ti Ti Ti Ti Ti Ti N N N N N N N N N N N N Ti Ti Ti Ti Ti Ti Ti Ti Ti Ti Ti Ti N N N N N N N N N N N N N N N N N N N N N N N N Ti Ti Ti Ti Ti Ti Ti Ti Ti Ti Ti Ti N N N N N N N N N N N N Ti Ti Ti Ti Ti Ti Ti Ti Ti Ti Ti Ti N N N N N N N N N N N N Al Al Al Al Al Al Al Al Al Al Al Al Al Al Al Al Al Al Al Al Al Al Al Al Al Al Al Al Al Al Al Al Al Al Al Al Al Al Al Al Al Al Al Al Al Al Al Al Al Al Al Al Al Al Al Al Al Al Al Al Al Al Al Al Al Al Al Al Al Al Al Al Al Al Al Al Al Al Al Al Al Al Al Al Al Al Al Al Al Al Al Al Al Al Al Al Al Al Al Al Al Al Al Al Al Al Al Al Al Al Al Al Al Al Al Al Al Al Al Al Al Al Al Al Al Al Al Al Al Al Al Al Al Al Al Al Al Al Al Al Al Al Al Al Al Al Al Al Al Al Al Al Al Al Al Al Al Al Al Al Al Al Al Al Al Al Al Al Al Al Al Al Al Al Al Al Al Al Al Al Al Al Al Al Al Al Al Al Al Al Cu", "lowest_form_A": [[-0.49, -12.23, 17.59], [-6.82, -18.34, 17.53], [-3.24, -11.44, 17.65], [-2.64, -14.3, 17.65], [0.24, -15.1, 17.53], [-6.11, -10.62, 17.59], [-5.42, -13.4, 17.65], [-1.92, -17.12, 17.65], [-8.22, -12.6, 17.65], [-7.55, -15.49, 17.53], [-4.7, -16.29, 17.59], [-11.04, -11.86, 17.65], [-2.05, -12.72, 18.86], [1.46, -16.29, 18.96], [-4.91, -11.73, 18.86], [-4.34, -14.69, 18.86], [-1.33, -15.52, 18.89], [-0.65, -18.29, 18.88], [-7.13, -13.92, 18.89], [-3.6, -17.51, 18.88], [-9.87, -13.12, 18.88], [0.7, -13.5, 18.96], [-6.4, -16.69, 18.96], [-5.66, -19.48, 18.89], [2.33, -2.45, 17.59], [-3.99, -8.55, 17.53], [-0.42, -1.65, 17.65], [0.19, -4.51, 17.65], [3.06, -5.31, 17.53], [-3.28, -0.83, 17.59], [-2.59, -3.61, 17.65], [0.9, -7.34, 17.65], [-5.39, -2.82, 17.65], [-4.72, -5.7, 17.53], [-1.88, -6.5, 17.59], [-8.22, -2.07, 17.65], [0.77, -2.93, 18.86], [4.28, -6.5, 18.96], [-2.08, -1.94, 18.86], [-1.51, -4.91, 18.86], [1.5, -5.74, 18.89], [2.17, -8.51, 18.88], [-4.31, -4.13, 18.89], [-0.78, -7.73, 18.88], [-7.04, -3.33, 18.88], [3.53, -3.72, 18.96], [-3.57, -6.9, 18.96], [-2.84, -9.69, 18.89], [5.16, 7.34, 17.59], [-1.17, 1.24, 17.53], [2.41, 8.13, 17.65], [3.01, 5.27, 17.65], [5.89, 4.47, 17.53], [-0.46, 8.96, 17.59], [0.23, 6.18, 17.65], [3.73, 2.45, 17.65], [-2.57, 6.97, 17.65], [-1.9, 4.08, 17.53], [0.95, 3.28, 17.59], [-5.39, 7.71, 17.65], [3.6, 6.85, 18.86], [7.1, 3.29, 18.96], [0.74, 7.85, 18.86], [1.31, 4.88, 18.86], [4.32, 4.05, 18.89], [5.0, 1.28, 18.88], [-1.48, 5.65, 18.89], [2.05, 2.06, 18.88], [-4.22, 6.45, 18.88], [6.35, 6.07, 18.96], [-0.74, 2.88, 18.96], [-0.01, 0.09, 18.89], [-8.0, -17.12, 20.02], [-8.74, -14.35, 19.95], [-10.59, -12.53, 20.55], [-5.23, -17.88, 19.95], [-6.02, -15.05, 19.94], [-7.86, -11.88, 20.55], [-2.73, -17.18, 20.55], [-3.58, -14.6, 20.59], [-5.2, -12.42, 20.59], [-0.16, -16.7, 19.95], [-0.9, -14.0, 19.94], [-2.51, -12.11, 20.59], [2.69, -17.43, 19.94], [-5.18, -7.34, 20.02], [-5.91, -4.56, 19.95], [-7.76, -2.74, 20.55], [-2.41, -8.09, 19.95], [-3.2, -5.26, 19.94], [-5.04, -2.09, 20.55], [0.1, -7.39, 20.55], [-0.76, -4.81, 20.59], [-2.38, -2.64, 20.59], [2.67, -6.91, 19.95], [1.92, -4.21, 19.94], [0.32, -2.33, 20.59], [5.52, -7.64, 19.94], [-2.35, 2.45, 20.02], [-3.08, 5.22, 19.95], [-4.94, 7.04, 20.55], [0.42, 1.69, 19.95], [-0.38, 4.52, 19.94], [-2.22, 7.7, 20.55], [2.92, 2.39, 20.55], [2.06, 4.97, 20.59], [0.45, 7.15, 20.59], [5.5, 2.87, 19.95], [4.75, 5.57, 19.94], [3.14, 7.46, 20.59], [8.34, 2.14, 19.94], [1.4, -16.3, 11.3], [-2.12, -12.62, 11.32], [-1.41, -15.48, 11.3], [-0.71, -18.34, 11.3], [-4.95, -11.83, 11.32], [-4.22, -14.69, 11.32], [-3.53, -17.54, 11.3], [-7.05, -13.87, 11.28], [-6.37, -16.73, 11.28], [-2.84, -9.79, 11.31], [-9.88, -13.03, 11.3], [-9.14, -15.8, 11.4], [-8.07, -17.13, 12.65], [-1.66, -11.0, 12.74], [-0.95, -13.85, 12.74], [-0.24, -16.72, 12.74], [-4.47, -10.2, 12.74], [-3.76, -13.04, 12.75], [-3.06, -15.89, 12.73], [-6.58, -12.24, 12.73], [-5.89, -15.08, 12.73], [-5.18, -17.94, 12.73], [-2.35, -18.75, 12.73], [-8.7, -14.24, 12.74], [0.23, -15.09, 13.91], [-3.29, -11.42, 13.93], [-2.59, -14.27, 13.93], [-1.89, -17.13, 13.91], [0.94, -17.94, 13.92], [-5.41, -13.45, 13.92], [-4.71, -16.31, 13.91], [-8.24, -12.62, 13.92], [-7.53, -15.49, 13.89], [-6.82, -18.34, 13.9], [-11.05, -11.82, 13.92], [-10.36, -14.68, 13.9], [-9.17, -15.91, 15.11], [-12.7, -12.24, 15.15], [-2.11, -12.64, 15.16], [-1.42, -15.5, 15.15], [1.42, -16.3, 15.13], [-4.94, -11.82, 15.16], [-4.25, -14.68, 15.16], [-0.7, -18.34, 15.16], [-7.06, -13.84, 15.16], [-6.36, -16.72, 15.13], [-3.54, -17.53, 15.16], [-9.88, -13.04, 15.17], [-0.95, -13.88, 16.39], [-4.45, -10.2, 16.39], [-3.76, -13.04, 16.42], [-3.07, -15.9, 16.4], [-0.24, -16.72, 16.39], [-6.59, -12.22, 16.4], [-5.89, -15.06, 16.39], [-2.35, -18.75, 16.42], [-8.71, -14.26, 16.39], [-8.0, -17.12, 16.35], [-5.17, -17.94, 16.39], [-11.52, -13.46, 16.4], [4.29, -6.6, 11.44], [0.71, -2.84, 11.32], [1.33, -5.72, 11.44], [2.12, -8.55, 11.3], [-2.12, -2.04, 11.32], [-1.4, -4.89, 11.33], [-0.7, -7.76, 11.3], [-4.22, -4.08, 11.3], [-3.52, -6.94, 11.3], [-0.01, -0.01, 11.31], [-7.06, -3.25, 11.3], [-6.34, -6.1, 11.3], [-5.18, -7.34, 12.74], [1.18, -1.22, 12.74], [1.93, -4.11, 12.67], [2.6, -6.87, 12.67], [-1.64, -0.42, 12.74], [-0.93, -3.27, 12.75], [-0.25, -6.11, 12.76], [-3.76, -2.45, 12.73], [-3.05, -5.29, 12.75], [-2.35, -8.15, 12.74], [0.47, -8.96, 12.73], [-5.88, -4.47, 12.74], [3.06, -5.3, 13.91], [-0.46, -1.64, 13.92], [0.24, -4.48, 13.92], [0.94, -7.34, 13.91], [3.76, -8.15, 13.91], [-2.58, -3.66, 13.93], [-1.89, -6.52, 13.93], [-5.41, -2.84, 13.92], [-4.71, -5.69, 13.91], [-4.0, -8.57, 13.91], [-8.23, -2.04, 13.92], [-7.53, -4.89, 13.92], [-6.35, -6.12, 15.13], [-9.86, -2.46, 15.16], [0.71, -2.86, 15.17], [1.4, -5.71, 15.14], [4.24, -6.51, 15.12], [-2.11, -2.03, 15.16], [-1.43, -4.89, 15.18], [2.12, -8.55, 15.17], [-4.24, -4.06, 15.15], [-3.54, -6.93, 15.13], [-0.72, -7.75, 15.18], [-7.06, -3.26, 15.16], [1.88, -4.09, 16.39], [-1.62, -0.41, 16.39], [-0.94, -3.26, 16.42], [-0.24, -6.12, 16.4], [2.58, -6.93, 16.39], [-3.77, -2.43, 16.4], [-3.07, -5.28, 16.4], [0.47, -8.97, 16.42], [-5.88, -4.47, 16.39], [-5.18, -7.34, 16.36], [-2.35, -8.16, 16.4], [-8.7, -3.67, 16.4], [7.05, 3.27, 11.3], [3.54, 6.95, 11.33], [4.24, 4.1, 11.3], [4.94, 1.23, 11.3], [0.7, 7.73, 11.34], [1.43, 4.89, 11.32], [2.12, 2.04, 11.3], [-1.4, 5.71, 11.3], [-0.7, 2.84, 11.3], [2.82, 9.78, 11.31], [-4.23, 6.54, 11.3], [-3.52, 3.69, 11.3], [-2.35, 2.45, 12.74], [4.0, 8.57, 12.74], [4.7, 5.72, 12.75], [5.41, 2.86, 12.74], [1.19, 9.36, 12.76], [1.89, 6.52, 12.75], [2.6, 3.68, 12.74], [-0.93, 7.34, 12.74], [-0.22, 4.5, 12.74], [0.48, 1.64, 12.74], [3.3, 0.82, 12.73], [-3.06, 5.31, 12.74], [5.88, 4.49, 13.91], [2.37, 8.14, 13.94], [3.06, 5.3, 13.93], [3.76, 2.45, 13.92], [6.59, 1.63, 13.92], [0.24, 6.12, 13.93], [0.95, 3.26, 13.92], [-2.59, 6.95, 13.92], [-1.88, 4.09, 13.91], [-1.17, 1.22, 13.91], [-5.4, 7.75, 13.92], [-4.71, 4.9, 13.92], [-3.52, 3.67, 15.13], [-7.05, 7.34, 15.15], [3.54, 6.93, 15.16], [4.23, 4.08, 15.16], [7.07, 3.28, 15.13], [0.72, 7.75, 15.18], [1.41, 4.89, 15.16], [4.95, 1.23, 15.16], [-1.41, 5.72, 15.15], [-0.72, 2.85, 15.13], [2.12, 2.04, 15.16], [-4.23, 6.53, 15.16], [4.7, 5.7, 16.4], [1.2, 9.38, 16.39], [1.89, 6.52, 16.43], [2.58, 3.67, 16.4], [5.41, 2.85, 16.39], [-0.94, 7.35, 16.4], [-0.24, 4.51, 16.39], [3.3, 0.82, 16.42], [-3.06, 5.32, 16.39], [-2.35, 2.45, 16.36], [0.48, 1.63, 16.39], [-5.88, 6.12, 16.4], [-6.63, -18.0, 0.76], [-7.92, -15.49, 0.75], [-9.29, -13.08, 1.11], [-3.86, -18.02, 1.11], [-5.18, -15.54, 0.93], [-6.59, -13.05, 1.1], [-0.97, -17.81, 1.11], [-2.34, -15.48, 1.1], [-3.76, -13.04, 1.21], [-5.23, -10.57, 0.92], [0.44, -15.41, 0.75], [-0.89, -13.0, 0.93], [-2.36, -10.59, 1.1], [-10.81, -13.88, 3.35], [-5.2, -18.74, 3.37], [-6.61, -16.31, 3.25], [-7.99, -13.89, 3.38], [-2.35, -18.75, 3.37], [-3.78, -16.3, 3.34], [-5.19, -13.88, 3.39], [-6.57, -11.4, 3.34], [-0.92, -16.29, 3.36], [-2.32, -13.86, 3.38], [-3.77, -11.39, 3.37], [1.89, -16.29, 3.22], [0.49, -13.87, 3.22], [-9.39, -14.72, 5.65], [-10.8, -12.25, 5.66], [-5.18, -17.1, 5.63], [-6.62, -14.68, 5.67], [-7.99, -12.23, 5.64], [-2.35, -17.13, 5.65], [-3.78, -14.68, 5.68], [-5.17, -12.24, 5.67], [0.5, -17.14, 5.61], [-0.93, -14.69, 5.63], [-2.35, -12.24, 5.67], [3.33, -17.12, 5.64], [-8.0, -17.11, 5.6], [-9.34, -13.19, 7.94], [-3.82, -17.92, 7.93], [-5.36, -15.38, 7.97], [-6.6, -12.95, 7.96], [-0.92, -17.93, 7.92], [-2.43, -15.56, 7.96], [-3.76, -13.05, 8.01], [-5.02, -10.55, 7.94], [0.52, -15.55, 7.84], [-0.95, -13.19, 7.94], [-2.23, -10.63, 7.96], [-6.61, -17.81, 7.88], [-7.58, -15.53, 10.28], [-8.2, -12.63, 10.3], [-4.71, -16.32, 10.31], [-5.38, -13.48, 10.3], [-6.14, -10.6, 10.31], [-1.91, -17.09, 10.29], [-2.59, -14.23, 10.29], [-3.33, -11.44, 10.29], [3.04, -15.94, 10.34], [0.22, -15.04, 10.34], [-10.32, -14.71, 10.35], [-11.08, -11.86, 10.3], [-3.8, -8.22, 0.75], [-5.09, -5.7, 0.75], [-6.47, -3.28, 1.11], [-1.03, -8.23, 1.11], [-2.34, -5.75, 0.93], [-3.76, -3.26, 1.1], [1.86, -8.02, 1.11], [0.49, -5.68, 1.1], [-0.93, -3.25, 1.21], [-2.4, -0.78, 0.92], [3.27, -5.62, 0.76], [1.94, -3.22, 0.93], [0.47, -0.81, 1.1], [-8.0, -4.08, 3.34], [-2.37, -8.95, 3.36], [-3.77, -6.52, 3.22], [-5.17, -4.1, 3.36], [0.48, -8.96, 3.37], [-0.95, -6.51, 3.33], [-2.35, -4.09, 3.38], [-3.75, -1.61, 3.34], [1.92, -6.5, 3.37], [0.51, -4.07, 3.38], [-0.94, -1.6, 3.38], [4.72, -6.49, 3.24], [3.32, -4.08, 3.25], [-6.6, -4.91, 5.61], [-8.0, -2.44, 5.64], [-2.33, -7.31, 5.61], [-3.76, -4.89, 5.63], [-5.16, -2.45, 5.64], [0.5, -7.33, 5.66], [-0.92, -4.89, 5.68], [-2.33, -2.45, 5.68], [3.34, -7.31, 5.66], [1.9, -4.91, 5.64], [0.5, -2.46, 5.68], [6.14, -7.31, 5.67], [-5.16, -7.34, 5.54], [-5.22, -5.72, 7.84], [-6.58, -3.29, 7.92], [-0.93, -8.13, 7.92], [-2.44, -5.62, 7.94], [-3.77, -3.16, 7.95], [1.95, -8.09, 7.95], [0.45, -5.75, 7.98], [-0.9, -3.27, 8.02], [-2.2, -0.76, 7.94], [3.36, -5.67, 7.97], [1.96, -3.37, 7.94], [0.61, -0.85, 7.96], [-3.71, -8.1, 7.84], [-4.66, -5.71, 10.34], [-5.38, -2.85, 10.29], [-1.85, -6.53, 10.32], [-2.54, -3.69, 10.3], [-3.31, -0.82, 10.31], [0.96, -7.24, 10.33], [0.3, -4.49, 10.34], [-0.49, -1.66, 10.29], [5.8, -6.17, 10.38], [-7.53, -4.86, 10.31], [-8.26, -2.07, 10.29], [-0.98, 1.57, 0.75], [-2.26, 4.09, 0.75], [-3.64, 6.51, 1.11], [1.8, 1.55, 1.11], [0.48, 4.04, 0.93], [-0.93, 6.54, 1.11], [4.68, 1.76, 1.1], [3.31, 4.1, 1.1], [1.89, 6.54, 1.21], [0.43, 9.01, 0.93], [6.09, 4.16, 0.75], [4.76, 6.57, 0.93], [3.29, 8.98, 1.1], [-5.17, 5.7, 3.34], [0.46, 0.83, 3.37], [-0.95, 3.26, 3.22], [-2.34, 5.69, 3.37], [3.3, 0.82, 3.37], [1.87, 3.28, 3.33], [0.47, 5.7, 3.38], [-0.92, 8.19, 3.36], [4.74, 3.28, 3.36], [3.33, 5.72, 3.38], [1.88, 8.19, 3.39], [7.55, 3.28, 3.21], [6.14, 5.71, 3.22], [-3.77, 4.88, 5.61], [-5.16, 7.34, 5.64], [0.49, 2.47, 5.62], [-0.94, 4.9, 5.63], [-2.33, 7.35, 5.65], [3.31, 2.44, 5.64], [1.89, 4.9, 5.67], [0.49, 7.36, 5.69], [6.16, 2.43, 5.61], [4.72, 4.88, 5.63], [3.3, 7.34, 5.67], [8.97, 2.45, 5.63], [-2.34, 2.44, 5.54], [-2.4, 4.07, 7.84], [-3.74, 6.51, 7.92], [1.9, 1.62, 7.92], [0.37, 4.16, 7.94], [-0.94, 6.65, 7.95], [4.74, 1.63, 7.92], [3.23, 4.01, 7.95], [1.89, 6.53, 8.01], [0.61, 9.08, 7.99], [6.18, 4.02, 7.84], [4.7, 6.38, 7.94], [3.4, 8.94, 7.96], [-0.89, 1.69, 7.84], [-1.84, 4.08, 10.34], [-2.54, 6.96, 10.29], [0.96, 3.25, 10.31], [0.28, 6.11, 10.3], [-0.48, 9.02, 10.36], [3.74, 2.48, 10.29], [3.06, 5.35, 10.29], [2.32, 8.14, 10.3], [8.69, 3.64, 10.34], [5.87, 4.53, 10.34], [-4.7, 4.92, 10.31], [-5.42, 7.72, 10.29], [-8.01, -15.55, 7.8]], "top_of_the_easiest_route_A": [[-0.49, -12.23, 17.59], [-6.82, -18.34, 17.53], [-3.24, -11.44, 17.65], [-2.64, -14.3, 17.65], [0.24, -15.1, 17.53], [-6.11, -10.62, 17.59], [-5.42, -13.4, 17.65], [-1.92, -17.12, 17.65], [-8.22, -12.6, 17.65], [-7.55, -15.49, 17.53], [-4.7, -16.29, 17.59], [-11.04, -11.86, 17.65], [-2.05, -12.72, 18.86], [1.46, -16.29, 18.96], [-4.91, -11.73, 18.86], [-4.34, -14.69, 18.86], [-1.33, -15.52, 18.89], [-0.65, -18.29, 18.88], [-7.13, -13.92, 18.89], [-3.6, -17.51, 18.88], [-9.87, -13.12, 18.88], [0.7, -13.5, 18.96], [-6.4, -16.69, 18.96], [-5.66, -19.48, 18.89], [2.33, -2.45, 17.59], [-3.99, -8.55, 17.53], [-0.42, -1.65, 17.65], [0.19, -4.51, 17.65], [3.06, -5.31, 17.53], [-3.28, -0.83, 17.59], [-2.59, -3.61, 17.65], [0.9, -7.34, 17.65], [-5.39, -2.82, 17.65], [-4.72, -5.7, 17.53], [-1.88, -6.5, 17.59], [-8.22, -2.07, 17.65], [0.77, -2.93, 18.86], [4.28, -6.5, 18.96], [-2.08, -1.94, 18.86], [-1.51, -4.91, 18.86], [1.5, -5.74, 18.89], [2.17, -8.51, 18.88], [-4.31, -4.13, 18.89], [-0.78, -7.73, 18.88], [-7.04, -3.33, 18.88], [3.53, -3.72, 18.96], [-3.57, -6.9, 18.96], [-2.84, -9.69, 18.89], [5.16, 7.34, 17.59], [-1.17, 1.24, 17.53], [2.41, 8.13, 17.65], [3.01, 5.27, 17.65], [5.89, 4.47, 17.53], [-0.46, 8.96, 17.59], [0.23, 6.18, 17.65], [3.73, 2.45, 17.65], [-2.57, 6.97, 17.65], [-1.9, 4.08, 17.53], [0.95, 3.28, 17.59], [-5.39, 7.71, 17.65], [3.6, 6.85, 18.86], [7.1, 3.29, 18.96], [0.74, 7.85, 18.86], [1.31, 4.88, 18.86], [4.32, 4.05, 18.89], [5.0, 1.28, 18.88], [-1.48, 5.65, 18.89], [2.05, 2.06, 18.88], [-4.22, 6.45, 18.88], [6.35, 6.07, 18.96], [-0.74, 2.88, 18.96], [-0.01, 0.09, 18.89], [-8.0, -17.12, 20.02], [-8.74, -14.35, 19.95], [-10.59, -12.53, 20.55], [-5.23, -17.88, 19.95], [-6.02, -15.05, 19.94], [-7.86, -11.88, 20.55], [-2.73, -17.18, 20.55], [-3.58, -14.6, 20.59], [-5.2, -12.42, 20.59], [-0.16, -16.7, 19.95], [-0.9, -14.0, 19.94], [-2.51, -12.11, 20.59], [2.69, -17.43, 19.94], [-5.18, -7.34, 20.02], [-5.91, -4.56, 19.95], [-7.76, -2.74, 20.55], [-2.41, -8.09, 19.95], [-3.2, -5.26, 19.94], [-5.04, -2.09, 20.55], [0.1, -7.39, 20.55], [-0.76, -4.81, 20.59], [-2.38, -2.64, 20.59], [2.67, -6.91, 19.95], [1.92, -4.21, 19.94], [0.32, -2.33, 20.59], [5.52, -7.64, 19.94], [-2.35, 2.45, 20.02], [-3.08, 5.22, 19.95], [-4.94, 7.04, 20.55], [0.42, 1.69, 19.95], [-0.38, 4.52, 19.94], [-2.22, 7.7, 20.55], [2.92, 2.39, 20.55], [2.06, 4.97, 20.59], [0.45, 7.15, 20.59], [5.5, 2.87, 19.95], [4.75, 5.57, 19.94], [3.14, 7.46, 20.59], [8.34, 2.14, 19.94], [1.39, -16.3, 11.31], [-2.12, -12.62, 11.32], [-1.41, -15.48, 11.3], [-0.71, -18.34, 11.3], [-4.96, -11.83, 11.31], [-4.23, -14.68, 11.3], [-3.53, -17.53, 11.3], [-7.05, -13.86, 11.32], [-6.35, -16.72, 11.29], [-2.84, -9.79, 11.31], [-9.88, -13.03, 11.24], [-9.16, -15.88, 11.28], [-8.0, -17.11, 12.73], [-1.66, -11.0, 12.74], [-0.96, -13.85, 12.74], [-0.24, -16.72, 12.74], [-4.47, -10.2, 12.74], [-3.77, -13.04, 12.74], [-3.06, -15.88, 12.73], [-6.58, -12.24, 12.73], [-5.88, -15.07, 12.72], [-5.17, -17.93, 12.73], [-2.35, -18.75, 12.73], [-8.7, -14.26, 12.72], [0.22, -15.08, 13.91], [-3.3, -11.42, 13.92], [-2.6, -14.26, 13.92], [-1.89, -17.12, 13.92], [0.94, -17.94, 13.92], [-5.41, -13.45, 13.92], [-4.71, -16.3, 13.91], [-8.24, -12.63, 13.91], [-7.53, -15.48, 13.9], [-6.82, -18.35, 13.9], [-11.06, -11.82, 13.91], [-10.35, -14.67, 13.91], [-9.17, -15.9, 15.12], [-12.7, -12.23, 15.15], [-2.12, -12.64, 15.16], [-1.42, -15.5, 15.15], [1.42, -16.3, 15.13], [-4.94, -11.81, 15.16], [-4.24, -14.68, 15.16], [-0.71, -18.34, 15.16], [-7.06, -13.85, 15.15], [-6.37, -16.71, 15.12], [-3.53, -17.53, 15.16], [-9.88, -13.05, 15.16], [-0.95, -13.88, 16.39], [-4.45, -10.19, 16.39], [-3.77, -13.04, 16.42], [-3.07, -15.9, 16.4], [-0.24, -16.72, 16.39], [-6.59, -12.22, 16.4], [-5.89, -15.06, 16.39], [-2.35, -18.75, 16.42], [-8.71, -14.25, 16.39], [-8.0, -17.12, 16.36], [-5.17, -17.94, 16.39], [-11.52, -13.46, 16.4], [4.22, -6.52, 11.3], [0.7, -2.84, 11.32], [1.42, -5.69, 11.3], [2.11, -8.56, 11.3], [-2.13, -2.04, 11.32], [-1.4, -4.9, 11.32], [-0.7, -7.75, 11.3], [-4.22, -4.08, 11.3], [-3.52, -6.94, 11.31], [-0.02, -0.0, 11.31], [-7.06, -3.25, 11.3], [-6.34, -6.09, 11.3], [-5.18, -7.33, 12.74], [1.16, -1.22, 12.73], [1.87, -4.06, 12.74], [2.59, -6.93, 12.74], [-1.64, -0.42, 12.75], [-0.94, -3.26, 12.75], [-0.22, -6.1, 12.73], [-3.76, -2.45, 12.74], [-3.04, -5.29, 12.74], [-2.34, -8.15, 12.74], [0.47, -8.96, 12.73], [-5.89, -4.47, 12.74], [3.05, -5.3, 13.9], [-0.47, -1.63, 13.93], [0.24, -4.48, 13.93], [0.94, -7.34, 13.92], [3.77, -8.15, 13.92], [-2.58, -3.66, 13.93], [-1.88, -6.52, 13.92], [-5.42, -2.84, 13.92], [-4.7, -5.69, 13.91], [-3.99, -8.57, 13.91], [-8.23, -2.03, 13.92], [-7.53, -4.88, 13.92], [-6.35, -6.12, 15.13], [-9.88, -2.45, 15.15], [0.72, -2.85, 15.16], [1.41, -5.71, 15.15], [4.24, -6.51, 15.13], [-2.12, -2.03, 15.16], [-1.42, -4.89, 15.16], [2.12, -8.55, 15.16], [-4.24, -4.06, 15.15], [-3.54, -6.93, 15.13], [-0.71, -7.75, 15.16], [-7.06, -3.26, 15.16], [1.87, -4.09, 16.39], [-1.63, -0.41, 16.39], [-0.94, -3.26, 16.42], [-0.24, -6.12, 16.4], [2.58, -6.94, 16.39], [-3.77, -2.43, 16.4], [-3.06, -5.28, 16.39], [0.47, -8.97, 16.42], [-5.88, -4.47, 16.39], [-5.18, -7.34, 16.36], [-2.34, -8.16, 16.39], [-8.7, -3.67, 16.4], [7.04, 3.27, 11.3], [3.53, 6.95, 11.32], [4.24, 4.1, 11.31], [4.93, 1.23, 11.31], [0.7, 7.74, 11.32], [1.43, 4.89, 11.32], [2.12, 2.04, 11.3], [-1.4, 5.7, 11.3], [-0.7, 2.84, 11.3], [2.81, 9.79, 11.3], [-4.23, 6.54, 11.3], [-3.52, 3.69, 11.3], [-2.35, 2.45, 12.74], [3.99, 8.57, 12.74], [4.7, 5.72, 12.74], [5.41, 2.86, 12.74], [1.18, 9.37, 12.74], [1.89, 6.53, 12.75], [2.6, 3.68, 12.73], [-0.94, 7.33, 12.74], [-0.22, 4.5, 12.74], [0.48, 1.64, 12.74], [3.3, 0.82, 12.72], [-3.06, 5.31, 12.74], [5.88, 4.49, 13.91], [2.36, 8.15, 13.93], [3.06, 5.3, 13.93], [3.76, 2.44, 13.92], [6.59, 1.63, 13.92], [0.24, 6.12, 13.93], [0.95, 3.27, 13.92], [-2.59, 6.94, 13.92], [-1.88, 4.09, 13.91], [-1.17, 1.22, 13.91], [-5.41, 7.75, 13.92], [-4.71, 4.9, 13.92], [-3.52, 3.67, 15.13], [-7.05, 7.34, 15.15], [3.54, 6.93, 15.16], [4.23, 4.08, 15.15], [7.07, 3.28, 15.13], [0.71, 7.76, 15.16], [1.41, 4.89, 15.16], [4.94, 1.23, 15.16], [-1.41, 5.72, 15.15], [-0.72, 2.86, 15.13], [2.12, 2.04, 15.16], [-4.23, 6.53, 15.16], [4.7, 5.7, 16.39], [1.2, 9.38, 16.39], [1.88, 6.53, 16.42], [2.58, 3.67, 16.4], [5.4, 2.85, 16.39], [-0.94, 7.35, 16.4], [-0.24, 4.51, 16.39], [3.3, 0.82, 16.42], [-3.06, 5.32, 16.39], [-2.35, 2.45, 16.36], [0.48, 1.63, 16.39], [-5.88, 6.12, 16.4], [-6.63, -18.01, 0.75], [-7.92, -15.49, 0.75], [-9.29, -13.09, 1.13], [-3.85, -18.03, 1.11], [-5.17, -15.55, 0.92], [-6.59, -13.06, 1.11], [-0.96, -17.82, 1.11], [-2.33, -15.48, 1.09], [-3.76, -13.05, 1.21], [-5.22, -10.58, 0.93], [0.45, -15.42, 0.75], [-0.89, -13.01, 0.92], [-2.36, -10.6, 1.1], [-10.79, -13.9, 3.39], [-5.18, -18.76, 3.36], [-6.59, -16.33, 3.21], [-8.0, -13.91, 3.4], [-2.34, -18.77, 3.36], [-3.77, -16.32, 3.33], [-5.18, -13.9, 3.38], [-6.56, -11.42, 3.36], [-0.91, -16.3, 3.36], [-2.31, -13.87, 3.37], [-3.77, -11.42, 3.4], [1.9, -16.3, 3.21], [0.5, -13.88, 3.22], [-9.35, -14.69, 5.79], [-10.81, -12.24, 5.64], [-5.15, -17.14, 5.61], [-6.56, -14.75, 5.62], [-7.97, -12.3, 5.7], [-2.33, -17.15, 5.64], [-3.74, -14.7, 5.66], [-5.18, -12.29, 5.73], [0.52, -17.16, 5.61], [-0.91, -14.71, 5.63], [-2.33, -12.26, 5.66], [3.33, -17.15, 5.64], [-7.97, -17.13, 5.58], [-3.76, -17.96, 7.92], [-5.24, -15.42, 7.92], [-7.48, -14.01, 8.02], [-0.89, -17.95, 7.92], [-2.4, -15.59, 7.95], [-3.76, -13.06, 8.0], [-5.01, -10.61, 7.95], [0.54, -15.57, 7.84], [-0.96, -13.22, 7.95], [-2.22, -10.65, 7.96], [-6.55, -17.86, 7.84], [-7.49, -15.49, 10.27], [-8.22, -12.63, 10.26], [-4.69, -16.32, 10.31], [-5.41, -13.46, 10.23], [-6.15, -10.6, 10.32], [-1.9, -17.1, 10.29], [-2.6, -14.23, 10.29], [-3.33, -11.43, 10.29], [3.03, -15.93, 10.34], [0.21, -15.04, 10.34], [-10.37, -14.66, 10.31], [-11.1, -11.85, 10.28], [-3.8, -8.23, 0.76], [-5.08, -5.71, 0.75], [-6.46, -3.29, 1.1], [-1.03, -8.24, 1.11], [-2.34, -5.76, 0.93], [-3.75, -3.27, 1.1], [1.86, -8.03, 1.11], [0.49, -5.69, 1.1], [-0.93, -3.26, 1.21], [-2.38, -0.8, 0.93], [3.27, -5.63, 0.76], [1.94, -3.23, 0.93], [0.49, -0.82, 1.12], [-7.98, -4.11, 3.33], [-2.36, -8.97, 3.36], [-3.77, -6.55, 3.22], [-5.16, -4.12, 3.36], [0.49, -8.98, 3.36], [-0.94, -6.52, 3.33], [-2.35, -4.11, 3.38], [-3.73, -1.63, 3.34], [1.92, -6.51, 3.37], [0.52, -4.08, 3.38], [-0.93, -1.62, 3.38], [4.73, -6.51, 3.23], [3.33, -4.09, 3.25], [-6.59, -4.94, 5.61], [-7.98, -2.48, 5.64], [-2.33, -7.34, 5.61], [-3.76, -4.92, 5.63], [-5.16, -2.47, 5.64], [0.5, -7.35, 5.64], [-0.92, -4.9, 5.66], [-2.32, -2.47, 5.67], [3.35, -7.37, 5.61], [1.94, -4.9, 5.65], [0.5, -2.48, 5.68], [6.16, -7.35, 5.64], [-5.16, -7.38, 5.55], [-5.22, -5.78, 7.84], [-6.56, -3.34, 7.92], [-0.92, -8.15, 7.92], [-2.44, -5.64, 7.94], [-3.77, -3.19, 7.94], [1.95, -8.12, 7.92], [0.43, -5.78, 7.95], [-0.9, -3.28, 8.01], [-2.19, -0.78, 7.95], [3.41, -5.73, 7.84], [1.94, -3.4, 7.96], [0.64, -0.88, 7.97], [-3.7, -8.14, 7.84], [-4.66, -5.7, 10.34], [-5.38, -2.84, 10.29], [-1.87, -6.54, 10.31], [-2.55, -3.68, 10.29], [-3.31, -0.81, 10.31], [0.92, -7.31, 10.28], [0.22, -4.44, 10.29], [-0.51, -1.65, 10.29], [5.85, -6.14, 10.34], [3.04, -5.26, 10.34], [-7.53, -4.86, 10.31], [-8.26, -2.07, 10.29], [-0.96, 1.56, 0.76], [-2.26, 4.07, 0.75], [-3.64, 6.49, 1.11], [1.81, 1.54, 1.12], [0.49, 4.02, 0.93], [-0.93, 6.51, 1.1], [4.68, 1.75, 1.12], [3.32, 4.09, 1.1], [1.89, 6.52, 1.2], [0.43, 9.0, 0.93], [6.09, 4.15, 0.76], [4.76, 6.56, 0.92], [3.3, 8.97, 1.1], [-5.16, 5.68, 3.33], [0.46, 0.82, 3.36], [-0.94, 3.25, 3.22], [-2.34, 5.68, 3.36], [3.32, 0.8, 3.4], [1.89, 3.26, 3.34], [0.48, 5.68, 3.38], [-0.92, 8.16, 3.34], [4.75, 3.26, 3.37], [3.34, 5.7, 3.38], [1.89, 8.17, 3.38], [7.55, 3.26, 3.23], [6.15, 5.68, 3.22], [-3.76, 4.86, 5.61], [-5.15, 7.32, 5.64], [0.5, 2.45, 5.61], [-0.93, 4.88, 5.62], [-2.33, 7.33, 5.64], [3.33, 2.42, 5.65], [1.9, 4.88, 5.67], [0.5, 7.32, 5.67], [6.15, 2.37, 5.65], [4.74, 4.85, 5.63], [3.32, 7.31, 5.68], [8.98, 2.42, 5.64], [-2.33, 2.42, 5.54], [-2.4, 4.04, 7.83], [-3.73, 6.48, 7.91], [1.88, 1.64, 7.92], [0.37, 4.17, 7.94], [-0.94, 6.63, 7.95], [4.8, 1.45, 7.97], [3.27, 3.96, 7.96], [1.9, 6.51, 8.01], [0.64, 9.01, 7.95], [6.17, 3.95, 7.85], [4.71, 6.34, 7.95], [3.42, 8.93, 7.96], [-0.87, 1.66, 7.84], [-1.84, 4.08, 10.34], [-2.55, 6.94, 10.29], [0.96, 3.25, 10.31], [0.28, 6.1, 10.29], [-0.49, 8.97, 10.31], [3.75, 2.48, 10.29], [3.06, 5.35, 10.29], [2.32, 8.14, 10.29], [8.69, 3.64, 10.35], [5.86, 4.54, 10.34], [-4.71, 4.92, 10.31], [-5.43, 7.72, 10.29], [-9.55, -12.81, 7.78]]}, "run_times": ["search for forms and paths on the learned potential PET-MAD, 7 runs (107 to 483 atoms): 3 to 1,415 s each on 8 vCPUs (AMD EPYC).", "search for forms and paths on the learned potential PET-MAD, 2 runs (482 to 484 atoms): 4,488 to 7,982 s each on 60 vCPUs (AMD EPYC, Intel Xeon).", "force constants on the learned potential PET-MAD, from which DFT's optimiser starts, 25 runs (482 to 484 atoms): 69 to 381 s each on 32 vCPUs (AMD EPYC, Intel Xeon).", "r²SCAN relaxations of forms, paths and saddles in the DFT code, 30 runs (482 to 484 atoms): 25 to 218 s each on one H100.", "search for forms and paths on the learned potential PET-MAD, 16 runs (482 to 484 atoms): 2 to 1,189 s each on 32 vCPUs (AMD EPYC, Intel Xeon).", "r²SCAN single point, with a search for lower electronic states, in the DFT code, 19 runs (107 to 484 atoms): 17 to 139 s each on one H100.", "PBEsol stresses of the perfect crystal, for its lattice, in the DFT code (1 atoms): 4 s on 16 vCPUs (AMD EPYC).", "PBEsol single point, with a search for lower electronic states, in the DFT code, 11 runs (107 to 484 atoms): 14 to 66 s each on one H100.", "RPBE stresses of the perfect crystal, for its lattice, in the DFT code (1 atoms): 4 s on 16 vCPUs (AMD EPYC).", "RPBE single point, with a search for lower electronic states, in the DFT code, 11 runs (107 to 484 atoms): 15 to 78 s each on one H100.", "r²SCAN relaxations of forms, paths and saddles in the DFT code, 6 runs (107 to 108 atoms): 124 to 470 s each on 8 vCPUs (Intel Xeon).", "r²SCAN single point, with a search for lower electronic states, in the DFT code (108 atoms): 138 s on 8 vCPUs (AMD EPYC).", "PBEsol single point, with a search for lower electronic states, in the DFT code (108 atoms): 62 s on 8 vCPUs (AMD EPYC).", "RPBE single point, with a search for lower electronic states, in the DFT code (108 atoms): 65 s on 8 vCPUs (AMD EPYC)."]}